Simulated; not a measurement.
{"formula": "FrCeZnTe3", "space_group": "Cmcm", "property": "altermagnetism and spin splitting", "method": {"name": "r²SCAN+rVV10", "program": "dft", "known_error": "Its classing of a given order agreed with a second analysis for all 137 antiferromagnets in our tests, so it is as sure as the calculated order and structure."}, "notes": ["These values belong to the calculated collinear order, which may well not be the real one, and another order would have others.", "The values leave out spin–orbit coupling.", "The remaining notes are on the crystal's structure and ground state.", "Nearly all the compounds of Fr from which the hull is built are copies of like elements' compounds, so a missing competing phase is likelier than usual.", "r²SCAN leaves the 4f electron of trivalent Ce at the Fermi level, which can make an insulator a metal. A partly filled 4f shell has several states in r²SCAN, and a calculation can end in one that is up to 0.1 eV per atom above the lowest.", "r²SCAN+rVV10 can choose the wrong magnetic order, or give one to a crystal that really has none."], "caution": "The crystal's structure or ground state is in some doubt; see the notes after the results.", "structure": {"cell": {"a": 4.516, "b": 16.98, "c": 12.034}, "sites": [["Fr", "4c", 0, 0.2588, 0.25], ["Ce", "4a", 0, 0, 0], ["Zn", "4c", 0, 0.541, 0.25], ["Te", "4c", 0, 0.9447, 0.25], ["Te", "8f", 0, 0.3758, 0.5644]], "relaxed_in": "r²SCAN+rVV10", "starting_structure": "a guess, made by putting other elements into another crystal's structure, with its cell estimated from like compounds, by learned potentials and a fit to DFT's volumes"}, "values": {"is_altermagnet": false, "largest_spin_moment_within_a_sphere_μB": 1.05}, "ground_state": {"method": "r²SCAN+rVV10", "program": "dft", "energy_above_hull_meV_per_atom": 0, "magnetic_order": "antiferromagnetic", "kind_of_order_is_decided_in_this_method": false}, "notes_on_the_results": {"notes": ["In the calculated order, spins are opposed in all of the Ce–Ce pairs at 4.52 Å and in all at 6.02 Å. The real crystal's pattern can be another.", "It isn't an altermagnet, since a translation takes one spin's atoms to the other's, which makes the two spins' bands the same at every k-point. None of the orders that were searched is one.", "The remaining notes are on the crystal's structure and ground state.", "The magnetic order is undecided, since the states that were compared may fill their orbitals differently.", "Beside the open 4f shell of trivalent Ce, the gap in r²SCAN+rVV10 usually opens at the 4f levels, and one of this size was typically a third of HSE06's in our tests."]}}